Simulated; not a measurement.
{"series": "Selective deposition: each precursor on a layer of thiophene on bare Mo(110)", "what_changes": "the precursor", "about": "These values are gathered from the members' own records, and the series may have further members that aren't given here. A pair of members is compared in the methods that have both. The methods disagree on it if two put it in opposite orders, each by more than any stated margin, and it's otherwise too close to tell if one is within that margin. Signs are counted likewise. A percentage is null where the mean size is within the margin. Agreement between methods doesn't show that they're right.", "quantities": [{"quantity": "the whole precursor's adsorption energy on the full layer, in eV", "methods_and_checks": ["Plane-wave PAW DFT on slabs in the DFT code. Learned potentials proposed the structures, r²SCAN+rVV10 converged them, and any other method is a single point on those. Energies have no zero-point terms. Each member has the fastest of its searched reactions, by transition-state theory at 250 °C and 10 Pa, so the sort can change along the series. A product can fall back until its by-product leaves, or until a further step uses it up, which is assumed to take a second. An H atom that splits off an arriving molecule on a metal is assumed not to return. The layer is one packing in a small periodic cell, on an ideal slab, and a missing molecule repeats in every cell. A real layer has a range of gaps, and boundaries and dirt, and can spread aside to make room. A co-reactant can also change it, as by hydrolysing a silane's remaining ligands. So these numbers don't say whether a real film grows. No barrier in a layer has been checked against a measurement. Forty cases on layers were searched again, from another seed and with twice the effort. In r²SCAN+rVV10, 76 bound states moved by 0.06 eV on average (5% of the binding), and three were lower by 0.2 to 0.9 eV. 126 reactions' tops moved by 0.15 eV (13% of their mean distance from the gas's level): 12 were lower by 0.2 to 1.3 eV, and 14 higher by 0.2 to 1.0. So the fastest rate at 250 °C moved over a hundredfold on 17 of 75 faces. Both searches share their potentials and their rules for sites, and can miss the same path. These are calculated steps on ideal slabs, and no forecast of whether or where a film grows, even where the methods agree. A rule that we built on such steps called 22 of 50 published cases of selective deposition rightly (44%), where always saying “no selectivity” gets 25."], "members": [{"member": "Mo(CO)₆ [hexacarbonylmolybdenum]", "r²SCAN+rVV10": -0.79, "rev-vdW-DF2": -0.59, "optB88-vdW": -0.8}, {"member": "MoCl₅ [molybdenum pentachloride]", "r²SCAN+rVV10": -2.58, "rev-vdW-DF2": -2.07, "optB88-vdW": -2.24}, {"member": "MoO₂Cl₂ [dichlorodioxomolybdenum]", "r²SCAN+rVV10": -2.29, "rev-vdW-DF2": -1.89, "optB88-vdW": -2.07}], "agreement": {"margin": 0.1, "all methods": {"on_each_member's_sign": {"agree": 3, "disagree": 0}, "on_each_pair's_order": {"agree": 3, "disagree": 0}}, "rev-vdW-DF2 against r²SCAN+rVV10": {"on_each_member's_sign": {"agree": 3, "disagree": 0}, "on_each_pair's_order": {"agree": 3, "disagree": 0}, "mean_difference": 0.37, "mean_absolute_difference_as_percent_of_the_mean_size": 19.6, "mean_absolute_difference_in_changes_between_members_as_percent_of_their_mean_size": 17.3}, "optB88-vdW against r²SCAN+rVV10": {"on_each_member's_sign": {"agree": 3, "disagree": 0}, "on_each_pair's_order": {"agree": 3, "disagree": 0}, "mean_difference": 0.183, "mean_absolute_difference_as_percent_of_the_mean_size": 10.1, "mean_absolute_difference_in_changes_between_members_as_percent_of_their_mean_size": 19.6}}}, {"quantity": "the whole precursor's adsorption energy on the layer with one molecule missing, in eV", "methods_and_checks": ["Plane-wave PAW DFT on slabs in the DFT code. Learned potentials proposed the structures, r²SCAN+rVV10 converged them, and any other method is a single point on those. Energies have no zero-point terms. Each member has the fastest of its searched reactions, by transition-state theory at 250 °C and 10 Pa, so the sort can change along the series. A product can fall back until its by-product leaves, or until a further step uses it up, which is assumed to take a second. An H atom that splits off an arriving molecule on a metal is assumed not to return. The layer is one packing in a small periodic cell, on an ideal slab, and a missing molecule repeats in every cell. A real layer has a range of gaps, and boundaries and dirt, and can spread aside to make room. A co-reactant can also change it, as by hydrolysing a silane's remaining ligands. So these numbers don't say whether a real film grows. No barrier in a layer has been checked against a measurement. Forty cases on layers were searched again, from another seed and with twice the effort. In r²SCAN+rVV10, 76 bound states moved by 0.06 eV on average (5% of the binding), and three were lower by 0.2 to 0.9 eV. 126 reactions' tops moved by 0.15 eV (13% of their mean distance from the gas's level): 12 were lower by 0.2 to 1.3 eV, and 14 higher by 0.2 to 1.0. So the fastest rate at 250 °C moved over a hundredfold on 17 of 75 faces. Both searches share their potentials and their rules for sites, and can miss the same path. These are calculated steps on ideal slabs, and no forecast of whether or where a film grows, even where the methods agree. A rule that we built on such steps called 22 of 50 published cases of selective deposition rightly (44%), where always saying “no selectivity” gets 25."], "members": [{"member": "Mo(CO)₆ [hexacarbonylmolybdenum]", "r²SCAN+rVV10": -5.11, "rev-vdW-DF2": -4.54, "optB88-vdW": -4.3}, {"member": "MoCl₅ [molybdenum pentachloride]", "r²SCAN+rVV10": -4.36, "rev-vdW-DF2": -3.54, "optB88-vdW": -3.68}, {"member": "MoO₂Cl₂ [dichlorodioxomolybdenum]", "r²SCAN+rVV10": -5.5, "rev-vdW-DF2": -4.91, "optB88-vdW": -4.88}], "agreement": {"margin": 0.1, "all methods": {"on_each_member's_sign": {"agree": 3, "disagree": 0}, "on_each_pair's_order": {"agree": 3, "disagree": 0}}, "rev-vdW-DF2 against r²SCAN+rVV10": {"on_each_member's_sign": {"agree": 3, "disagree": 0}, "on_each_pair's_order": {"agree": 3, "disagree": 0}, "mean_difference": 0.66, "mean_absolute_difference_as_percent_of_the_mean_size": 13.2, "mean_absolute_difference_in_changes_between_members_as_percent_of_their_mean_size": 21.9}, "optB88-vdW against r²SCAN+rVV10": {"on_each_member's_sign": {"agree": 3, "disagree": 0}, "on_each_pair's_order": {"agree": 3, "disagree": 0}, "mean_difference": 0.703, "mean_absolute_difference_as_percent_of_the_mean_size": 14.1, "mean_absolute_difference_in_changes_between_members_as_percent_of_their_mean_size": 16.7}}}]}